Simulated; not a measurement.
{"series": "Adsorption of CF4 on bixbyite In₂O₃(111)", "what_changes": "how the surface is ended", "about": "These values are gathered from the members' own records, and the series may have further members that aren't given here. A pair of members is compared in the methods that have both. The methods disagree on it if two put it in opposite orders, each by more than any stated margin, and it's otherwise too close to tell if one is within that margin. Signs are counted likewise. A percentage is null where the mean size is within the margin. Agreement between methods doesn't show that they're right.", "quantities": [{"quantity": "adsorption energy, in eV", "methods_and_checks": ["Plane-wave PAW DFT, with one adsorbate in a periodic slab's cell. A learned potential proposed the poses, r²SCAN+rVV10 relaxed the best, and the other functionals took its lowest structure, which they relaxed again on metals and left as it was elsewhere, so another form may be lower in them. Each value is for the lowest structure found in which the adsorbate stays whole, counted from the clean slab and the free adsorbate, and is negative for binding. A member that reacted in every start, or in effect in its lowest structure, is missing. Reactions weren't searched for and no barrier was calculated, so a member with no remark on a lower product may be only metastable too. Members can also differ in their cell, as each one's coverage shows, and unlike surfaces in their slab's thickness and in how fully they're ended."], "members": [{"member": "bare bixbyite In₂O₃(111)", "note": "0.6 per nm²; no bond to the surface; its class is unchecked against measurements", "r²SCAN+rVV10": -0.37, "rev-vdW-DF2": -0.19, "RPBE-D3": -0.12, "HSE06-D3": -0.23, "ωB97M-V": -0.34}, {"member": "fluorinated bixbyite In₂O₃(111), with 3.4 bridging F per nm²", "note": "0.6 per nm²; no bond to the surface; its class is unchecked against measurements", "r²SCAN+rVV10": -0.41, "rev-vdW-DF2": -0.24, "RPBE-D3": -0.15, "HSE06-D3": -0.27, "ωB97M-V": -0.39}, {"member": "hydroxylated bixbyite In₂O₃(111), with 3.4 bridging OH per nm²", "note": "0.6 per nm²; no bond to the surface; its class is unchecked against measurements", "r²SCAN+rVV10": -0.35, "rev-vdW-DF2": -0.19, "RPBE-D3": -0.12, "HSE06-D3": -0.23, "ωB97M-V": -0.33}], "agreement": {"margin": 0.05, "all methods": {"on_each_member's_sign": {"agree": 3, "disagree": 0}, "on_each_pair's_order": {"agree": 0, "disagree": 0, "too_close_to_tell": 3}}, "rev-vdW-DF2 against r²SCAN+rVV10": {"on_each_member's_sign": {"agree": 3, "disagree": 0}, "on_each_pair's_order": {"agree": 0, "disagree": 0, "too_close_to_tell": 3}, "mean_difference": 0.17, "mean_absolute_difference_as_percent_of_the_mean_size": 45.1, "mean_absolute_difference_in_changes_between_members_as_percent_of_their_mean_size": null}, "RPBE-D3 against r²SCAN+rVV10": {"on_each_member's_sign": {"agree": 3, "disagree": 0}, "on_each_pair's_order": {"agree": 0, "disagree": 0, "too_close_to_tell": 3}, "mean_difference": 0.247, "mean_absolute_difference_as_percent_of_the_mean_size": 65.5, "mean_absolute_difference_in_changes_between_members_as_percent_of_their_mean_size": null}, "HSE06-D3 against r²SCAN+rVV10": {"on_each_member's_sign": {"agree": 3, "disagree": 0}, "on_each_pair's_order": {"agree": 0, "disagree": 0, "too_close_to_tell": 3}, "mean_difference": 0.133, "mean_absolute_difference_as_percent_of_the_mean_size": 35.4, "mean_absolute_difference_in_changes_between_members_as_percent_of_their_mean_size": null}, "ωB97M-V against r²SCAN+rVV10": {"on_each_member's_sign": {"agree": 3, "disagree": 0}, "on_each_pair's_order": {"agree": 1, "disagree": 0, "too_close_to_tell": 2}, "mean_difference": 0.0233, "mean_absolute_difference_as_percent_of_the_mean_size": 6.2, "mean_absolute_difference_in_changes_between_members_as_percent_of_their_mean_size": null}}}]}